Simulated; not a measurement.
{"series": "Thermal ALD from Ti(CH3CH(CH3)O)4 and Si2H6", "what_changes": "the film or its face", "about": "These values are gathered from the members' own records, and the series may have further members that aren't given here. A pair of members is compared in the methods that have both. The methods disagree on it if two put it in opposite orders, each by more than any stated margin, and it's otherwise too close to tell if one is within that margin. Signs are counted likewise. A percentage is null where the mean size is within the margin. Agreement between methods doesn't show that they're right.", "quantities": [{"quantity": "the lowest temperature at which the precursor by itself goes on depositing its metal, or a carbide, nitride, oxide or phosphide of it, in K", "methods_and_checks": ["Our own mean-field simulations of thermal ALD on one face of the film, every 25 °C from 50 to 650 °C, with rate constants from plane-wave DFT: rev-vdW-DF2's structures and vibrations, and each functional's single points. Doses are 10 Pa of the precursor for 2 s and 100 Pa of each co-reactant for 10 s. optB88-vdW is close kin to rev-vdW-DF2, and RPBE has no dispersion, which can give a molecule a false barrier to landing. The model has only the film's own surface and buries free carbon only where a quantity says so, so it can miss the decomposition that ends a real window. It assumes that by-products never return, so that an uphill cycle can run, that a dose of Si or B limits itself, and that just one layer of a compound film can react in a cycle, and mixes freely. It also assumes that H and a co-reactant's own species don't crowd the precursor's, though in DFT's layers they do. Many windows rest on that, so a note gives rev-vdW-DF2's value with shared crowding where it differs. Each cycle has its own list of steps, whose choice can change a carbon-bearing precursor's growth hundreds of times, and decide whether there is any. A full layer can jam, since a step's products need their whole size in it, which can give a false lack of growth. Growth can be very sensitive to those sizes: making one residue 7% smaller cut one cycle's a hundredfold, and giving fragments that differ only in H their own sizes, in place of one, moved some onsets by over 200 K, in several functionals alike. Growth counts as the film's where it's near its composition, the precursor doesn't go on depositing with its residues, and no one foreign solid stays favoured, with over one atom a nm² of its foreign elements on the face, through all the doses (in unlimited growth, the precursor's) of the last cycle, or of most of the last ones where they swing. One usually is after some dose, so a real film may be impure. Growth doesn't count as self-limited where a longer dose of the precursor, or of a co-reactant with Al or Zn, was found to raise the deposit steeply, to several layers. All four functionals put every checked deposition from a halide, a carbonyl or RuO4 too far uphill, by about half of its enthalpy's mean size, so a lack of growth, or etching, may be false even where they agree. This model missed our pass mark against published processes (70% of each outcome right, and temperatures within 50 K, better than guessing their median and 75% in order). So did an earlier version, whose cases guided its changes. It ran at its own doses, on flat faces, and is fitted to no case, but wasn't built blind to any. Growth counted, self-limited or not, at any temperature that the paper tried, unless one foreign solid stayed favoured. The figures are rev-vdW-DF2's. Its new cases are too few for a pass. Of 6 processes that grew the metal, it grew it in 3, but all of those are just old cases with one more dose. In 6 that grew an oxide or a nitride, it grew no metal, but nothing else either. For 7 precursors, its temperatures of decomposition were a mean 219 K from the published ones (42% of the absolute temperature; +162 K with its sign), or 120 K (23%; +40 K) if their carbon can become graphite, against 85 K for guessing their median. Many of the published ones are only upper bounds, and one is disputed. On the old cases, which are no test of the changes, it grew the metal in 19 of the 24 that did (RPBE in 4, and rev-vdW-DF2 in 2 if every adsorbate crowds every other), and wrongly in 3 of the 11 that didn't. It was off by 78 K (16%; +58 K) in 18 lowest reported temperatures of growth, against 47 K for guessing, and by 267 K (50%; +255 K) in 8 of decomposition, or 126 K (24%; +37 K) with graphite, against 86 K. Temperatures outside 50 to 650 °C count as those ends, and without graphite 9 of the 15 precursors didn't decompose below 650 °C. Most of the processes that grew the metal burn the ligands of Ru, Rh or Ir, and none confirms the model's growth from a chloride, or of a silicide or an aluminide. The model also missed our pass mark on published processes for Co, Cu, Ni, Pt, W and four nitrides, with no silicide or aluminide among them. They were listed beforehand, but the model was then changed after runs on closely related cycles, and a few weren't calculated. In rev-vdW-DF2 it grew the metal in 13 of 15 that did (7 if every adsorbate crowds every other, and 4 in RPBE), though two of those were only a Cu precursor's own decomposition. The count stayed at 13 until more of nitrogen's steps were added, which made it 14, but that came after these results had been seen, so the gain is no test. It grew the metal in just 2 of 12 more that had been set aside as poorer tests. It grew a conducting nitride in 2 of 10 that did, and only from 450 °C. Of 28 that gave an oxide, another nitride or nothing, it wrongly grew the conductor in 11 (4 with that crowding), and nothing in 14. With O₂ or O₃ as the only co-reactant, all 12 processes of Co, Cu, Ni and W really gave oxides, but it gave the metal in 7. It was off by a mean 122 K (23% of the absolute temperature; +89 K with its sign) in 11 lowest reported temperatures of growth, most of all on the nitrides, against 79 K for guessing their median. In 11 temperatures of decomposition, many only bounds and none on Cu or Ni, it was off by 264 K (51%; +264 K), or 135 K (26%; +84 K) with graphite, against 66 K. Those figures count as 650 °C the 2 that didn't grow below that, and the 7 that didn't decompose (1 with graphite)."], "members": [{"member": "C49-TiSi₂(021)", "note": "No temperature can be given in RPBE. With shared crowding, 648 K. Any metal from the precursor by itself grows at this compound face's rates, though it would soon cover the face, so such growth may be false. The precursor's carbon has no sink in the model's main runs, so any that stays shuts the face, and limits the growth by assumption. A lack of deposition by the precursor alone, or a window's upper end, is therefore no sign that it's stable. In the other limit, if its carbon can also become graphite with no barrier, which may be too easy, the precursor alone first goes on depositing at 200 °C in rev-vdW-DF2. Only bare C atoms and chains become graphite, so any other fragments can jam the face, and delay that by over 100 K.", "rev-vdW-DF2": 598.0, "r²SCAN+rVV10": 648.0, "optB88-vdW": 698.0}, {"member": "C54-TiSi₂(111)", "note": "No temperature can be given in rev-vdW-DF2, r²SCAN+rVV10, optB88-vdW and RPBE. The precursor's carbon has no sink in the model's main runs, so any that stays shuts the face, and limits the growth by assumption. A lack of deposition by the precursor alone, or a window's upper end, is therefore no sign that it's stable. In the other limit, if its carbon can also become graphite with no barrier, which may be too easy, the precursor alone first goes on depositing at 650 °C in rev-vdW-DF2. Only bare C atoms and chains become graphite, so any other fragments can jam the face, and delay that by over 100 K. Near or below the simulated amounts of O*, DFT's layers rebuild the face or react, so their saturation is unsure, and a real face may go on reacting."}, {"member": "C54-TiSi₂(131)", "note": "No temperature can be given in rev-vdW-DF2 and r²SCAN+rVV10. With shared crowding, 823 K. Any metal from the precursor by itself grows at this compound face's rates, though it would soon cover the face, so such growth may be false. The precursor's carbon has no sink in the model's main runs, so any that stays shuts the face, and limits the growth by assumption. A lack of deposition by the precursor alone, or a window's upper end, is therefore no sign that it's stable. In the other limit, if its carbon can also become graphite with no barrier, which may be too easy, the precursor alone first goes on depositing at 300 °C in rev-vdW-DF2. Only bare C atoms and chains become graphite, so any other fragments can jam the face, and delay that by over 100 K.", "optB88-vdW": 898.0, "RPBE": 573.0}, {"member": "Ti₅Si₃(0001)", "note": "No temperature can be given in rev-vdW-DF2, r²SCAN+rVV10, optB88-vdW and RPBE. The precursor's carbon has no sink in the model's main runs, so any that stays shuts the face, and limits the growth by assumption. A lack of deposition by the precursor alone, or a window's upper end, is therefore no sign that it's stable. In the other limit, if its carbon can also become graphite with no barrier, which may be too easy, the precursor alone still stops up to 650 °C in rev-vdW-DF2. Other residues, or fragments that don't reach bare C, can still shut the face, so that is no sign of stability either."}]}, {"quantity": "the lowest temperature at which one dose of the precursor by itself leaves a C atom a nm² in broken ligands, in K", "methods_and_checks": ["Our own mean-field simulations of thermal ALD on one face of the film, every 25 °C from 50 to 650 °C, with rate constants from plane-wave DFT: rev-vdW-DF2's structures and vibrations, and each functional's single points. Doses are 10 Pa of the precursor for 2 s and 100 Pa of each co-reactant for 10 s. optB88-vdW is close kin to rev-vdW-DF2, and RPBE has no dispersion, which can give a molecule a false barrier to landing. The model has only the film's own surface and buries free carbon only where a quantity says so, so it can miss the decomposition that ends a real window. It assumes that by-products never return, so that an uphill cycle can run, that a dose of Si or B limits itself, and that just one layer of a compound film can react in a cycle, and mixes freely. It also assumes that H and a co-reactant's own species don't crowd the precursor's, though in DFT's layers they do. Many windows rest on that, so a note gives rev-vdW-DF2's value with shared crowding where it differs. Each cycle has its own list of steps, whose choice can change a carbon-bearing precursor's growth hundreds of times, and decide whether there is any. A full layer can jam, since a step's products need their whole size in it, which can give a false lack of growth. Growth can be very sensitive to those sizes: making one residue 7% smaller cut one cycle's a hundredfold, and giving fragments that differ only in H their own sizes, in place of one, moved some onsets by over 200 K, in several functionals alike. Growth counts as the film's where it's near its composition, the precursor doesn't go on depositing with its residues, and no one foreign solid stays favoured, with over one atom a nm² of its foreign elements on the face, through all the doses (in unlimited growth, the precursor's) of the last cycle, or of most of the last ones where they swing. One usually is after some dose, so a real film may be impure. Growth doesn't count as self-limited where a longer dose of the precursor, or of a co-reactant with Al or Zn, was found to raise the deposit steeply, to several layers. All four functionals put every checked deposition from a halide, a carbonyl or RuO4 too far uphill, by about half of its enthalpy's mean size, so a lack of growth, or etching, may be false even where they agree. This model missed our pass mark against published processes (70% of each outcome right, and temperatures within 50 K, better than guessing their median and 75% in order). So did an earlier version, whose cases guided its changes. It ran at its own doses, on flat faces, and is fitted to no case, but wasn't built blind to any. Growth counted, self-limited or not, at any temperature that the paper tried, unless one foreign solid stayed favoured. The figures are rev-vdW-DF2's. Its new cases are too few for a pass. Of 6 processes that grew the metal, it grew it in 3, but all of those are just old cases with one more dose. In 6 that grew an oxide or a nitride, it grew no metal, but nothing else either. For 7 precursors, its temperatures of decomposition were a mean 219 K from the published ones (42% of the absolute temperature; +162 K with its sign), or 120 K (23%; +40 K) if their carbon can become graphite, against 85 K for guessing their median. Many of the published ones are only upper bounds, and one is disputed. On the old cases, which are no test of the changes, it grew the metal in 19 of the 24 that did (RPBE in 4, and rev-vdW-DF2 in 2 if every adsorbate crowds every other), and wrongly in 3 of the 11 that didn't. It was off by 78 K (16%; +58 K) in 18 lowest reported temperatures of growth, against 47 K for guessing, and by 267 K (50%; +255 K) in 8 of decomposition, or 126 K (24%; +37 K) with graphite, against 86 K. Temperatures outside 50 to 650 °C count as those ends, and without graphite 9 of the 15 precursors didn't decompose below 650 °C. Most of the processes that grew the metal burn the ligands of Ru, Rh or Ir, and none confirms the model's growth from a chloride, or of a silicide or an aluminide. The model also missed our pass mark on published processes for Co, Cu, Ni, Pt, W and four nitrides, with no silicide or aluminide among them. They were listed beforehand, but the model was then changed after runs on closely related cycles, and a few weren't calculated. In rev-vdW-DF2 it grew the metal in 13 of 15 that did (7 if every adsorbate crowds every other, and 4 in RPBE), though two of those were only a Cu precursor's own decomposition. The count stayed at 13 until more of nitrogen's steps were added, which made it 14, but that came after these results had been seen, so the gain is no test. It grew the metal in just 2 of 12 more that had been set aside as poorer tests. It grew a conducting nitride in 2 of 10 that did, and only from 450 °C. Of 28 that gave an oxide, another nitride or nothing, it wrongly grew the conductor in 11 (4 with that crowding), and nothing in 14. With O₂ or O₃ as the only co-reactant, all 12 processes of Co, Cu, Ni and W really gave oxides, but it gave the metal in 7. It was off by a mean 122 K (23% of the absolute temperature; +89 K with its sign) in 11 lowest reported temperatures of growth, most of all on the nitrides, against 79 K for guessing their median. In 11 temperatures of decomposition, many only bounds and none on Cu or Ni, it was off by 264 K (51%; +264 K), or 135 K (26%; +84 K) with graphite, against 66 K. Those figures count as 650 °C the 2 that didn't grow below that, and the 7 that didn't decompose (1 with graphite)."], "members": [{"member": "C49-TiSi₂(021)", "note": "None up to 923 K in RPBE. Any metal from the precursor by itself grows at this compound face's rates, though it would soon cover the face, so such growth may be false. The precursor's carbon has no sink in the model's main runs, so any that stays shuts the face, and limits the growth by assumption. A lack of deposition by the precursor alone, or a window's upper end, is therefore no sign that it's stable. In the other limit, if its carbon can also become graphite with no barrier, which may be too easy, the precursor alone first goes on depositing at 200 °C in rev-vdW-DF2. Only bare C atoms and chains become graphite, so any other fragments can jam the face, and delay that by over 100 K.", "rev-vdW-DF2": 398.0, "r²SCAN+rVV10": 448.0, "optB88-vdW": 448.0}, {"member": "C54-TiSi₂(111)", "note": "None up to 923 K in RPBE. With shared crowding, 398 K. The precursor's carbon has no sink in the model's main runs, so any that stays shuts the face, and limits the growth by assumption. A lack of deposition by the precursor alone, or a window's upper end, is therefore no sign that it's stable. In the other limit, if its carbon can also become graphite with no barrier, which may be too easy, the precursor alone first goes on depositing at 650 °C in rev-vdW-DF2. Only bare C atoms and chains become graphite, so any other fragments can jam the face, and delay that by over 100 K. Near or below the simulated amounts of O*, DFT's layers rebuild the face or react, so their saturation is unsure, and a real face may go on reacting.", "rev-vdW-DF2": 373.0, "r²SCAN+rVV10": 398.0, "optB88-vdW": 398.0}, {"member": "C54-TiSi₂(131)", "note": "Perhaps lower in rev-vdW-DF2, r²SCAN+rVV10 and optB88-vdW. With shared crowding, 498 K. Any metal from the precursor by itself grows at this compound face's rates, though it would soon cover the face, so such growth may be false. The precursor's carbon has no sink in the model's main runs, so any that stays shuts the face, and limits the growth by assumption. A lack of deposition by the precursor alone, or a window's upper end, is therefore no sign that it's stable. In the other limit, if its carbon can also become graphite with no barrier, which may be too easy, the precursor alone first goes on depositing at 300 °C in rev-vdW-DF2. Only bare C atoms and chains become graphite, so any other fragments can jam the face, and delay that by over 100 K.", "rev-vdW-DF2": 323.0, "r²SCAN+rVV10": 323.0, "optB88-vdW": 323.0, "RPBE": 648.0}, {"member": "Ti₅Si₃(0001)", "note": "None up to 923 K in RPBE. Perhaps lower in rev-vdW-DF2, r²SCAN+rVV10 and optB88-vdW. The precursor's carbon has no sink in the model's main runs, so any that stays shuts the face, and limits the growth by assumption. A lack of deposition by the precursor alone, or a window's upper end, is therefore no sign that it's stable. In the other limit, if its carbon can also become graphite with no barrier, which may be too easy, the precursor alone still stops up to 650 °C in rev-vdW-DF2. Other residues, or fragments that don't reach bare C, can still shut the face, so that is no sign of stability either.", "rev-vdW-DF2": 323.0, "r²SCAN+rVV10": 323.0, "optB88-vdW": 323.0}], "agreement": {"margin": 25.0, "all methods but RPBE": {"on_each_member's_sign": {"agree": 4, "disagree": 0}, "on_each_pair's_order": {"agree": 4, "disagree": 0, "too_close_to_tell": 2}}, "all methods": {"on_each_member's_sign": {"agree": 4, "disagree": 0}, "on_each_pair's_order": {"agree": 4, "disagree": 0, "too_close_to_tell": 2}}, "r²SCAN+rVV10 against rev-vdW-DF2": {"on_each_member's_sign": {"agree": 4, "disagree": 0}, "on_each_pair's_order": {"agree": 4, "disagree": 0, "too_close_to_tell": 2}, "mean_difference": 18.8, "mean_absolute_difference_as_percent_of_the_mean_size": 5.3, "mean_absolute_difference_in_changes_between_members_as_percent_of_their_mean_size": 63.6}, "optB88-vdW against rev-vdW-DF2": {"on_each_member's_sign": {"agree": 4, "disagree": 0}, "on_each_pair's_order": {"agree": 4, "disagree": 0, "too_close_to_tell": 2}, "mean_difference": 18.8, "mean_absolute_difference_as_percent_of_the_mean_size": 5.3, "mean_absolute_difference_in_changes_between_members_as_percent_of_their_mean_size": 63.6}}}, {"quantity": "the lowest temperature at which the precursor by itself goes on depositing if its carbon can also become graphite with no barrier, in K", "methods_and_checks": ["Our own mean-field simulations of thermal ALD on one face of the film, every 25 °C from 50 to 650 °C, with rate constants from plane-wave DFT: rev-vdW-DF2's structures and vibrations, and each functional's single points. Doses are 10 Pa of the precursor for 2 s and 100 Pa of each co-reactant for 10 s. optB88-vdW is close kin to rev-vdW-DF2, and RPBE has no dispersion, which can give a molecule a false barrier to landing. The model has only the film's own surface and buries free carbon only where a quantity says so, so it can miss the decomposition that ends a real window. It assumes that by-products never return, so that an uphill cycle can run, that a dose of Si or B limits itself, and that just one layer of a compound film can react in a cycle, and mixes freely. It also assumes that H and a co-reactant's own species don't crowd the precursor's, though in DFT's layers they do. Many windows rest on that, so a note gives rev-vdW-DF2's value with shared crowding where it differs. Each cycle has its own list of steps, whose choice can change a carbon-bearing precursor's growth hundreds of times, and decide whether there is any. A full layer can jam, since a step's products need their whole size in it, which can give a false lack of growth. Growth can be very sensitive to those sizes: making one residue 7% smaller cut one cycle's a hundredfold, and giving fragments that differ only in H their own sizes, in place of one, moved some onsets by over 200 K, in several functionals alike. Growth counts as the film's where it's near its composition, the precursor doesn't go on depositing with its residues, and no one foreign solid stays favoured, with over one atom a nm² of its foreign elements on the face, through all the doses (in unlimited growth, the precursor's) of the last cycle, or of most of the last ones where they swing. One usually is after some dose, so a real film may be impure. Growth doesn't count as self-limited where a longer dose of the precursor, or of a co-reactant with Al or Zn, was found to raise the deposit steeply, to several layers. All four functionals put every checked deposition from a halide, a carbonyl or RuO4 too far uphill, by about half of its enthalpy's mean size, so a lack of growth, or etching, may be false even where they agree. This model missed our pass mark against published processes (70% of each outcome right, and temperatures within 50 K, better than guessing their median and 75% in order). So did an earlier version, whose cases guided its changes. It ran at its own doses, on flat faces, and is fitted to no case, but wasn't built blind to any. Growth counted, self-limited or not, at any temperature that the paper tried, unless one foreign solid stayed favoured. The figures are rev-vdW-DF2's. Its new cases are too few for a pass. Of 6 processes that grew the metal, it grew it in 3, but all of those are just old cases with one more dose. In 6 that grew an oxide or a nitride, it grew no metal, but nothing else either. For 7 precursors, its temperatures of decomposition were a mean 219 K from the published ones (42% of the absolute temperature; +162 K with its sign), or 120 K (23%; +40 K) if their carbon can become graphite, against 85 K for guessing their median. Many of the published ones are only upper bounds, and one is disputed. On the old cases, which are no test of the changes, it grew the metal in 19 of the 24 that did (RPBE in 4, and rev-vdW-DF2 in 2 if every adsorbate crowds every other), and wrongly in 3 of the 11 that didn't. It was off by 78 K (16%; +58 K) in 18 lowest reported temperatures of growth, against 47 K for guessing, and by 267 K (50%; +255 K) in 8 of decomposition, or 126 K (24%; +37 K) with graphite, against 86 K. Temperatures outside 50 to 650 °C count as those ends, and without graphite 9 of the 15 precursors didn't decompose below 650 °C. Most of the processes that grew the metal burn the ligands of Ru, Rh or Ir, and none confirms the model's growth from a chloride, or of a silicide or an aluminide. The model also missed our pass mark on published processes for Co, Cu, Ni, Pt, W and four nitrides, with no silicide or aluminide among them. They were listed beforehand, but the model was then changed after runs on closely related cycles, and a few weren't calculated. In rev-vdW-DF2 it grew the metal in 13 of 15 that did (7 if every adsorbate crowds every other, and 4 in RPBE), though two of those were only a Cu precursor's own decomposition. The count stayed at 13 until more of nitrogen's steps were added, which made it 14, but that came after these results had been seen, so the gain is no test. It grew the metal in just 2 of 12 more that had been set aside as poorer tests. It grew a conducting nitride in 2 of 10 that did, and only from 450 °C. Of 28 that gave an oxide, another nitride or nothing, it wrongly grew the conductor in 11 (4 with that crowding), and nothing in 14. With O₂ or O₃ as the only co-reactant, all 12 processes of Co, Cu, Ni and W really gave oxides, but it gave the metal in 7. It was off by a mean 122 K (23% of the absolute temperature; +89 K with its sign) in 11 lowest reported temperatures of growth, most of all on the nitrides, against 79 K for guessing their median. In 11 temperatures of decomposition, many only bounds and none on Cu or Ni, it was off by 264 K (51%; +264 K), or 135 K (26%; +84 K) with graphite, against 66 K. Those figures count as 650 °C the 2 that didn't grow below that, and the 7 that didn't decompose (1 with graphite)."], "members": [{"member": "C49-TiSi₂(021)", "note": "No temperature can be given in RPBE. With shared crowding, 498 K. Any metal from the precursor by itself grows at this compound face's rates, though it would soon cover the face, so such growth may be false. The precursor's carbon has no sink in the model's main runs, so any that stays shuts the face, and limits the growth by assumption. A lack of deposition by the precursor alone, or a window's upper end, is therefore no sign that it's stable. In the other limit, if its carbon can also become graphite with no barrier, which may be too easy, the precursor alone first goes on depositing at 200 °C in rev-vdW-DF2. Only bare C atoms and chains become graphite, so any other fragments can jam the face, and delay that by over 100 K.", "rev-vdW-DF2": 473.0, "r²SCAN+rVV10": 523.0, "optB88-vdW": 498.0}, {"member": "C54-TiSi₂(111)", "note": "No temperature can be given in r²SCAN+rVV10, optB88-vdW and RPBE. With shared crowding, none. The precursor's carbon has no sink in the model's main runs, so any that stays shuts the face, and limits the growth by assumption. A lack of deposition by the precursor alone, or a window's upper end, is therefore no sign that it's stable. In the other limit, if its carbon can also become graphite with no barrier, which may be too easy, the precursor alone first goes on depositing at 650 °C in rev-vdW-DF2. Only bare C atoms and chains become graphite, so any other fragments can jam the face, and delay that by over 100 K. Near or below the simulated amounts of O*, DFT's layers rebuild the face or react, so their saturation is unsure, and a real face may go on reacting.", "rev-vdW-DF2": 923.0}, {"member": "C54-TiSi₂(131)", "note": "Any metal from the precursor by itself grows at this compound face's rates, though it would soon cover the face, so such growth may be false. The precursor's carbon has no sink in the model's main runs, so any that stays shuts the face, and limits the growth by assumption. A lack of deposition by the precursor alone, or a window's upper end, is therefore no sign that it's stable. In the other limit, if its carbon can also become graphite with no barrier, which may be too easy, the precursor alone first goes on depositing at 300 °C in rev-vdW-DF2. Only bare C atoms and chains become graphite, so any other fragments can jam the face, and delay that by over 100 K.", "rev-vdW-DF2": 573.0, "r²SCAN+rVV10": 723.0, "optB88-vdW": 548.0, "RPBE": 523.0}, {"member": "Ti₅Si₃(0001)", "note": "No temperature can be given in rev-vdW-DF2, r²SCAN+rVV10, optB88-vdW and RPBE. The precursor's carbon has no sink in the model's main runs, so any that stays shuts the face, and limits the growth by assumption. A lack of deposition by the precursor alone, or a window's upper end, is therefore no sign that it's stable. In the other limit, if its carbon can also become graphite with no barrier, which may be too easy, the precursor alone still stops up to 650 °C in rev-vdW-DF2. Other residues, or fragments that don't reach bare C, can still shut the face, so that is no sign of stability either."}], "agreement": {"margin": 25.0, "all methods but RPBE": {"on_each_member's_sign": {"agree": 2, "disagree": 0}, "on_each_pair's_order": {"agree": 1, "disagree": 0}}, "all methods": {"on_each_member's_sign": {"agree": 2, "disagree": 0}, "on_each_pair's_order": {"agree": 1, "disagree": 0}}, "r²SCAN+rVV10 against rev-vdW-DF2": {"on_each_member's_sign": {"agree": 2, "disagree": 0}, "on_each_pair's_order": {"agree": 1, "disagree": 0}, "mean_difference": 100.0, "mean_absolute_difference_as_percent_of_the_mean_size": 19.1, "mean_absolute_difference_in_changes_between_members_as_percent_of_their_mean_size": 100.0}, "optB88-vdW against rev-vdW-DF2": {"on_each_member's_sign": {"agree": 2, "disagree": 0}, "on_each_pair's_order": {"agree": 1, "disagree": 0}, "mean_difference": 0.0, "mean_absolute_difference_as_percent_of_the_mean_size": 4.8, "mean_absolute_difference_in_changes_between_members_as_percent_of_their_mean_size": 50.0}}}, {"quantity": "the width of the film's window of self-limited growth up to 400 °C, in K (25 for each temperature in it)", "methods_and_checks": ["Our own mean-field simulations of thermal ALD on one face of the film, every 25 °C from 50 to 650 °C, with rate constants from plane-wave DFT: rev-vdW-DF2's structures and vibrations, and each functional's single points. Doses are 10 Pa of the precursor for 2 s and 100 Pa of each co-reactant for 10 s. optB88-vdW is close kin to rev-vdW-DF2, and RPBE has no dispersion, which can give a molecule a false barrier to landing. The model has only the film's own surface and buries free carbon only where a quantity says so, so it can miss the decomposition that ends a real window. It assumes that by-products never return, so that an uphill cycle can run, that a dose of Si or B limits itself, and that just one layer of a compound film can react in a cycle, and mixes freely. It also assumes that H and a co-reactant's own species don't crowd the precursor's, though in DFT's layers they do. Many windows rest on that, so a note gives rev-vdW-DF2's value with shared crowding where it differs. Each cycle has its own list of steps, whose choice can change a carbon-bearing precursor's growth hundreds of times, and decide whether there is any. A full layer can jam, since a step's products need their whole size in it, which can give a false lack of growth. Growth can be very sensitive to those sizes: making one residue 7% smaller cut one cycle's a hundredfold, and giving fragments that differ only in H their own sizes, in place of one, moved some onsets by over 200 K, in several functionals alike. Growth counts as the film's where it's near its composition, the precursor doesn't go on depositing with its residues, and no one foreign solid stays favoured, with over one atom a nm² of its foreign elements on the face, through all the doses (in unlimited growth, the precursor's) of the last cycle, or of most of the last ones where they swing. One usually is after some dose, so a real film may be impure. Growth doesn't count as self-limited where a longer dose of the precursor, or of a co-reactant with Al or Zn, was found to raise the deposit steeply, to several layers. All four functionals put every checked deposition from a halide, a carbonyl or RuO4 too far uphill, by about half of its enthalpy's mean size, so a lack of growth, or etching, may be false even where they agree. This model missed our pass mark against published processes (70% of each outcome right, and temperatures within 50 K, better than guessing their median and 75% in order). So did an earlier version, whose cases guided its changes. It ran at its own doses, on flat faces, and is fitted to no case, but wasn't built blind to any. Growth counted, self-limited or not, at any temperature that the paper tried, unless one foreign solid stayed favoured. The figures are rev-vdW-DF2's. Its new cases are too few for a pass. Of 6 processes that grew the metal, it grew it in 3, but all of those are just old cases with one more dose. In 6 that grew an oxide or a nitride, it grew no metal, but nothing else either. For 7 precursors, its temperatures of decomposition were a mean 219 K from the published ones (42% of the absolute temperature; +162 K with its sign), or 120 K (23%; +40 K) if their carbon can become graphite, against 85 K for guessing their median. Many of the published ones are only upper bounds, and one is disputed. On the old cases, which are no test of the changes, it grew the metal in 19 of the 24 that did (RPBE in 4, and rev-vdW-DF2 in 2 if every adsorbate crowds every other), and wrongly in 3 of the 11 that didn't. It was off by 78 K (16%; +58 K) in 18 lowest reported temperatures of growth, against 47 K for guessing, and by 267 K (50%; +255 K) in 8 of decomposition, or 126 K (24%; +37 K) with graphite, against 86 K. Temperatures outside 50 to 650 °C count as those ends, and without graphite 9 of the 15 precursors didn't decompose below 650 °C. Most of the processes that grew the metal burn the ligands of Ru, Rh or Ir, and none confirms the model's growth from a chloride, or of a silicide or an aluminide. The model also missed our pass mark on published processes for Co, Cu, Ni, Pt, W and four nitrides, with no silicide or aluminide among them. They were listed beforehand, but the model was then changed after runs on closely related cycles, and a few weren't calculated. In rev-vdW-DF2 it grew the metal in 13 of 15 that did (7 if every adsorbate crowds every other, and 4 in RPBE), though two of those were only a Cu precursor's own decomposition. The count stayed at 13 until more of nitrogen's steps were added, which made it 14, but that came after these results had been seen, so the gain is no test. It grew the metal in just 2 of 12 more that had been set aside as poorer tests. It grew a conducting nitride in 2 of 10 that did, and only from 450 °C. Of 28 that gave an oxide, another nitride or nothing, it wrongly grew the conductor in 11 (4 with that crowding), and nothing in 14. With O₂ or O₃ as the only co-reactant, all 12 processes of Co, Cu, Ni and W really gave oxides, but it gave the metal in 7. It was off by a mean 122 K (23% of the absolute temperature; +89 K with its sign) in 11 lowest reported temperatures of growth, most of all on the nitrides, against 79 K for guessing their median. In 11 temperatures of decomposition, many only bounds and none on Cu or Ni, it was off by 264 K (51%; +264 K), or 135 K (26%; +84 K) with graphite, against 66 K. Those figures count as 650 °C the 2 that didn't grow below that, and the 7 that didn't decompose (1 with graphite)."], "members": [{"member": "C49-TiSi₂(021)", "note": "Any metal from the precursor by itself grows at this compound face's rates, though it would soon cover the face, so such growth may be false. The precursor's carbon has no sink in the model's main runs, so any that stays shuts the face, and limits the growth by assumption. A lack of deposition by the precursor alone, or a window's upper end, is therefore no sign that it's stable. In the other limit, if its carbon can also become graphite with no barrier, which may be too easy, the precursor alone first goes on depositing at 200 °C in rev-vdW-DF2. Only bare C atoms and chains become graphite, so any other fragments can jam the face, and delay that by over 100 K.", "rev-vdW-DF2": 0.0, "r²SCAN+rVV10": 0.0, "optB88-vdW": 0.0, "RPBE": 0.0}, {"member": "C54-TiSi₂(111)", "note": "The precursor's carbon has no sink in the model's main runs, so any that stays shuts the face, and limits the growth by assumption. A lack of deposition by the precursor alone, or a window's upper end, is therefore no sign that it's stable. In the other limit, if its carbon can also become graphite with no barrier, which may be too easy, the precursor alone first goes on depositing at 650 °C in rev-vdW-DF2. Only bare C atoms and chains become graphite, so any other fragments can jam the face, and delay that by over 100 K. Near or below the simulated amounts of O* and Si*, DFT's layers rebuild the face or react, so their saturation is unsure, and a real face may go on reacting.", "rev-vdW-DF2": 0.0, "r²SCAN+rVV10": 0.0, "optB88-vdW": 0.0, "RPBE": 0.0}, {"member": "C54-TiSi₂(131)", "note": "Any metal from the precursor by itself grows at this compound face's rates, though it would soon cover the face, so such growth may be false. The precursor's carbon has no sink in the model's main runs, so any that stays shuts the face, and limits the growth by assumption. A lack of deposition by the precursor alone, or a window's upper end, is therefore no sign that it's stable. In the other limit, if its carbon can also become graphite with no barrier, which may be too easy, the precursor alone first goes on depositing at 300 °C in rev-vdW-DF2. Only bare C atoms and chains become graphite, so any other fragments can jam the face, and delay that by over 100 K. Near or below the simulated amounts of Si*, DFT's layers rebuild the face or react, so their saturation is unsure, and a real face may go on reacting.", "rev-vdW-DF2": 0.0, "r²SCAN+rVV10": 0.0, "optB88-vdW": 0.0, "RPBE": 0.0}, {"member": "Ti₅Si₃(0001)", "note": "The precursor's carbon has no sink in the model's main runs, so any that stays shuts the face, and limits the growth by assumption. A lack of deposition by the precursor alone, or a window's upper end, is therefore no sign that it's stable. In the other limit, if its carbon can also become graphite with no barrier, which may be too easy, the precursor alone still stops up to 650 °C in rev-vdW-DF2. Other residues, or fragments that don't reach bare C, can still shut the face, so that is no sign of stability either.", "rev-vdW-DF2": 0.0, "r²SCAN+rVV10": 0.0, "optB88-vdW": 0.0, "RPBE": 0.0}], "agreement": {"margin": 25.0, "all methods but RPBE": {"on_each_member's_sign": {"agree": 0, "disagree": 0, "too_close_to_tell": 4}, "on_each_pair's_order": {"agree": 0, "disagree": 0, "too_close_to_tell": 6}}, "all methods": {"on_each_member's_sign": {"agree": 0, "disagree": 0, "too_close_to_tell": 4}, "on_each_pair's_order": {"agree": 0, "disagree": 0, "too_close_to_tell": 6}}, "r²SCAN+rVV10 against rev-vdW-DF2": {"on_each_member's_sign": {"agree": 0, "disagree": 0, "too_close_to_tell": 4}, "on_each_pair's_order": {"agree": 0, "disagree": 0, "too_close_to_tell": 6}, "mean_difference": 0.0, "mean_absolute_difference_as_percent_of_the_mean_size": null, "mean_absolute_difference_in_changes_between_members_as_percent_of_their_mean_size": null}, "optB88-vdW against rev-vdW-DF2": {"on_each_member's_sign": {"agree": 0, "disagree": 0, "too_close_to_tell": 4}, "on_each_pair's_order": {"agree": 0, "disagree": 0, "too_close_to_tell": 6}, "mean_difference": 0.0, "mean_absolute_difference_as_percent_of_the_mean_size": null, "mean_absolute_difference_in_changes_between_members_as_percent_of_their_mean_size": null}, "RPBE against rev-vdW-DF2": {"on_each_member's_sign": {"agree": 0, "disagree": 0, "too_close_to_tell": 4}, "on_each_pair's_order": {"agree": 0, "disagree": 0, "too_close_to_tell": 6}, "mean_difference": 0.0, "mean_absolute_difference_as_percent_of_the_mean_size": null, "mean_absolute_difference_in_changes_between_members_as_percent_of_their_mean_size": null}}}]}